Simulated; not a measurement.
{"subject": "Diffusion of Cl in place of Al, with one Al vacancy, along the Σ5 (210)[001] symmetric tilt boundary of Al3Sc (L12)", "series": ["Vacancies, alone or with a guest, diffusing along the Σ5 (210)[001] symmetric tilt boundary of Al3Sc (L12), in which the moving element changes", "Diffusion of Cl in place of Al, with one Al vacancy, along grain boundaries of Al3Sc (L12), in which the boundary changes"], "method": "Plane-wave PAW r²SCAN, at a cutoff of 360 eV, with no spin–orbit coupling, zero-point energy, tunnelling or entropy. The periodic cell has 168 sites and one defect, 9.1 Å from its images. Its size is fixed, as are the atoms at its second boundary, 13.2 Å away. The perfect crystal's cell has 108 sites, and meshes that are about as dense. A learned potential proposed the defect's forms and the hops between them, some of several atoms at once, within about 4.5 Å of the boundary. An optimiser of ours then relaxed on r²SCAN's forces the forms that might be lowest, and the forms and saddles of the lowest routes, aiming at 0.03 eV/Å, on 3 k-points and with a Gaussian smearing of 0.25 eV. Those runs had no spin. It passed by those of the host's hops that the potential, corrected by the case's DFT results, put about 0.3 eV or more under their route's top. For some lesser hop it found only a path that stays under the route's top, and no saddle. Hops in which atoms pass from site to site in a ring round the cell, or that take an antisite about half its width from the rest of the defect, were left out. Each relaxed hop was traced from end to end, in steps that move no atom by more than about 1 Å, so a short one may have no points but its ends and its top. No frequencies were calculated. Each energy is a single point on 18 k-points, with a search for lower electronic states, extrapolated from a smearing of 0.15 eV. There the program solves a few k-points and interpolates to the rest, and the search's trials take a coarser mesh. The other methods are such single points on r²SCAN's deciding structures, on 18 k-points, scaled to their own volume of Al3Sc: PBEsol (390 eV, lengths × 0.9961) and RPBE (390 eV, lengths × 1.0128). Lengths, charges and moments are r²SCAN's. A route is a chain of hops that carries Cl on without end, at least partly along the named direction, and its migration barrier is its highest point over that defect's lowest form. A guest and its vacancy or extra atom travel together, within about half the cell's width, so routes on which they part are left out. Of the host's atoms only Al was sent from site to site, so forms and routes with antisites weren't sought, though any that turned up count. They could raise or lower the barrier. Each migration barrier counts from the lowest state in its own cell, so where the boundary binds the mover it can have a higher one than the crystal and still carry more.", "known_errors": "In random cases without a gap, a second search, twice as hard and on another potential, changed the easiest direction's value by 0.03 eV on average (2% of the mean value), and by over 0.1 eV in 4 of 32, and the other direction's by 0.02 eV on average (1% of the mean value), and by over 0.1 eV in 3 of 32. In tests, mostly of metals' grain boundaries, a new search in a cell of about twice the area changed the easiest direction's value by 0.15 eV on average (8% of the mean value), and by over 0.1 eV in 7 of 12, and the other direction's by 0.13 eV on average (6% of the mean value), and by over 0.1 eV in 3 of 11. One ordered boundary or interface at 0 K isn't a real one, which is more disordered and has many routes. ", "lab_check": "Too few measurements could be compared to pass or fail our migration barriers in conducting compounds. The mean error of r²SCAN was 1.56 eV for 3 loosely measured activation energies of guests in films of TiN (205% of their size, with all of ours too high). Such measurements disagree widely, and a film may have open gaps between its grains.", "clean_boundary": {"method": "r²SCAN", "crystal": "L12", "sigma": 5, "disorientation_deg": 36.87, "energy_J_m2": 0.9, "excess_volume_A": 0.41, "work_of_separation_J_m2": 2.28, "roomiest_hole_radius_A": 2.34, "roomiest_hole_radius_in_the_bulk_A": 2.04, "repeat_in_coincidence_cells": 1, "found_by": "A search of 1,721 trials on interatomic potentials, ranked by the learned PET-MAD, varied the grains' slide, the boundary's number of atoms and its repeat, at the crystal's composition. r²SCAN relaxed the lowest candidates, and this is the lowest of those that ended soundly, or the simplest that ties with it. Another form lies within 3% of its energy."}, "in_the_perfect_crystal": [{"defect": "Cl in place of Al, with one Al vacancy", "searched": {"PET-MAD": {"starts": 30, "forms": 9, "paths": 38}, "r²SCAN": {"forms": 3, "paths": 2, "further_tops_looked_at": 4}}, "forms": [{"form": "A", "Cl": {"neighbours_A": {"Sc": [2.52, 2.53], "Al": [2.62, 2.63]}, "next_atom_beyond_those_A": 3.22, "Voronoi_volume_A3": 21.6, "from_the_nearest_Al_site_A": 1.38, "Bader_charge_e": -0.97}, "emptiest_Al_site_before_it_was_emptied": {"neighbours_A": {"Sc": [2.89, 2.89, 2.89, 2.89], "Al": [2.89, 2.89, 2.89, 2.89, 2.89, 2.89, 2.89, 2.89]}, "next_atom_beyond_those_A": 4.09, "Voronoi_volume_A3": 17.1}, "nearest_atom_to_that_site_now_A": 1.51, "Cl_to_that_A": 1.51, "over_the_lowest_form_eV": {"r²SCAN": 0.0}}, {"form": "B", "Cl": {"neighbours_A": {"Sc": [2.79, 2.81, 2.86, 2.88], "Al": [2.8, 2.82, 2.82, 2.83, 3.24, 3.25, 3.26, 3.26]}, "next_atom_beyond_those_A": 3.67, "Voronoi_volume_A3": 18.0, "from_the_nearest_Al_site_A": 0.37, "Bader_charge_e": -1.0}, "emptiest_Al_site_before_it_was_emptied": {"neighbours_A": {"Sc": [2.89, 2.89, 2.89, 2.89], "Al": [2.89, 2.89, 2.89, 2.89, 2.89, 2.89, 2.89, 2.89]}, "next_atom_beyond_those_A": 4.09, "Voronoi_volume_A3": 17.1}, "nearest_atom_to_that_site_now_A": 2.85, "Cl_to_that_A": 4.09, "over_the_lowest_form_eV": {"r²SCAN": 1.08}}], "main_hops": [{"hop": 1, "between_forms": ["B", "A"], "atoms_that_move_A": [["Al", 2.97], ["Cl", 1.66]], "Cl_at_the_top": {"neighbours_A": {"Al": [2.59, 2.79, 2.96, 3.16, 3.21], "Sc": [2.6, 2.75, 3.08]}, "next_atom_beyond_those_A": 3.28, "Voronoi_volume_A3": 19.3, "Bader_charge_e": -1.0}, "top_over_its_two_ends_eV": {"r²SCAN": [0.52, 1.6]}, "top_over_the_lowest_form_eV": {"r²SCAN": 1.6}}], "lowest_route_in_any_direction": {"hops_in_a_repeat": 5, "repeat_A": 4.09, "highest_hop": 1, "migration_barrier_eV": {"r²SCAN": 1.6, "PBEsol": 1.51, "RPBE": 1.41}}}], "at_the_boundary": [{"defect": "Cl in place of Al, with one Al vacancy", "searched": {"PET-MAD": {"starts": 131, "forms": 101, "paths": 275}, "r²SCAN": {"forms": 20, "paths": 16, "further_tops_looked_at": 17}}, "forms": [{"form": "A", "Cl": {"height_A": 0.82, "neighbours_A": {"Al": [2.42], "Sc": [2.81, 2.81, 2.83, 2.83]}, "next_atom_beyond_those_A": 3.5, "Voronoi_volume_A3": 22.2, "from_the_nearest_Al_site_A": 1.04}, "emptiest_Al_site_before_it_was_emptied": {"height_A": 0.22, "neighbours_A": {"Al": [2.56, 2.6, 2.69, 2.76, 2.76, 2.86], "Sc": [3.07, 3.07, 3.31, 3.31]}, "next_atom_beyond_those_A": 3.94, "Voronoi_volume_A3": 18.8}, "nearest_atom_to_that_site_now_A": 1.55, "Cl_to_that_A": 1.55, "over_the_lowest_form_eV": {"r²SCAN": 0.0}}, {"form": "B", "Cl": {"height_A": 0.08, "neighbours_A": {"Al": [2.35, 2.93, 2.93], "Sc": [2.62, 2.62]}, "next_atom_beyond_those_A": 3.3, "Voronoi_volume_A3": 22.2, "from_the_nearest_Al_site_A": 1.38}, "emptiest_Al_site_before_it_was_emptied": {"height_A": 1.26, "neighbours_A": {"Al": [2.56, 2.69, 2.75, 2.77, 2.77, 3.07], "Sc": [2.85, 2.85, 2.96, 2.96]}, "next_atom_beyond_those_A": 3.89, "Voronoi_volume_A3": 17.1}, "nearest_atom_to_that_site_now_A": 1.61, "Cl_to_that_A": 1.61, "over_the_lowest_form_eV": {"r²SCAN": 0.89}}, {"form": "C", "Cl": {"height_A": 0.67, "neighbours_A": {"Al": [2.54], "Sc": [2.65, 2.66]}, "next_atom_beyond_those_A": 3.1, "Voronoi_volume_A3": 21.2, "from_the_nearest_Al_site_A": 0.6}, "emptiest_Al_site_before_it_was_emptied": {"height_A": 0.22, "neighbours_A": {"Al": [2.56, 2.6, 2.69, 2.76, 2.76, 2.86], "Sc": [3.07, 3.07, 3.31, 3.31]}, "next_atom_beyond_those_A": 3.94, "Voronoi_volume_A3": 18.8}, "nearest_atom_to_that_site_now_A": 2.18, "Cl_to_that_A": 2.46, "over_the_lowest_form_eV": {"r²SCAN": 1.07}}, {"form": "D", "Cl": {"height_A": 0.89, "neighbours_A": {"Al": [2.24]}, "next_atom_beyond_those_A": 2.74, "Voronoi_volume_A3": 18.0, "from_the_nearest_Al_site_A": 0.6}, "emptiest_Al_site_before_it_was_emptied": {"height_A": 1.26, "neighbours_A": {"Al": [2.56, 2.69, 2.75, 2.77, 2.77, 3.07], "Sc": [2.85, 2.85, 2.96, 2.96]}, "next_atom_beyond_those_A": 3.89, "Voronoi_volume_A3": 17.1}, "nearest_atom_to_that_site_now_A": 2.3, "Cl_to_that_A": 4.13, "over_the_lowest_form_eV": {"r²SCAN": 1.26}}, {"form": "E", "Cl": {"height_A": 1.25, "neighbours_A": {"Al": [2.48], "Sc": [2.5, 2.59]}, "next_atom_beyond_those_A": 2.9, "Voronoi_volume_A3": 20.4, "from_the_nearest_Al_site_A": 0.84}, "emptiest_Al_site_before_it_was_emptied": {"height_A": 1.93, "neighbours_A": {"Al": [2.76, 2.76, 2.77, 2.77, 2.89, 2.89, 2.98, 2.98], "Sc": [2.94, 2.95, 3.11, 3.24]}, "next_atom_beyond_those_A": 4.09, "Voronoi_volume_A3": 17.5}, "nearest_atom_to_that_site_now_A": 2.02, "Cl_to_that_A": 2.02, "over_the_lowest_form_eV": {"r²SCAN": 1.34}}, {"form": "F", "Cl": {"height_A": 0.69, "neighbours_A": {"Al": [2.36, 2.87], "Sc": [2.47, 2.55]}, "next_atom_beyond_those_A": 3.24, "Voronoi_volume_A3": 20.9, "from_the_nearest_Al_site_A": 1.38}, "emptiest_Al_site_before_it_was_emptied": {"height_A": 1.26, "neighbours_A": {"Al": [2.56, 2.69, 2.75, 2.77, 2.77, 3.07], "Sc": [2.85, 2.85, 2.96, 2.96]}, "next_atom_beyond_those_A": 3.89, "Voronoi_volume_A3": 17.1}, "nearest_atom_to_that_site_now_A": 2.3, "Cl_to_that_A": 5.04, "host_atoms_well_off_their_sites": 1, "over_the_lowest_form_eV": {"r²SCAN": 1.4}}, {"form": "G", "Cl": {"height_A": 0.95, "neighbours_A": {"Al": [2.24]}, "next_atom_beyond_those_A": 2.76, "Voronoi_volume_A3": 17.9, "from_the_nearest_Al_site_A": 0.55}, "emptiest_Al_site_before_it_was_emptied": {"height_A": 2.25, "neighbours_A": {"Al": [2.6, 2.72, 2.72, 2.74, 2.75, 3.07], "Sc": [2.88, 2.88, 2.92, 2.92]}, "next_atom_beyond_those_A": 3.82, "Voronoi_volume_A3": 17.2}, "nearest_atom_to_that_site_now_A": 2.45, "Cl_to_that_A": 3.84, "over_the_lowest_form_eV": {"r²SCAN": 1.73}}], "main_hops": [{"hop": 1, "between_forms": ["D", "D"], "atoms_that_move_A": [["Cl", 4.08]], "Cl_at_the_top": {"height_A": 1.0, "neighbours_A": {"Al": [2.45, 2.72, 2.98], "Sc": [2.49, 2.49]}, "next_atom_beyond_those_A": 3.17, "Voronoi_volume_A3": 19.1}, "top_over_its_two_ends_eV": {"r²SCAN": [0.08, 0.08]}, "top_over_the_lowest_form_eV": {"r²SCAN": 1.34}}, {"hop": 2, "between_forms": ["F", "D"], "atoms_that_move_A": [["Al", 1.39], ["Cl", 0.98]], "Cl_at_the_top": {"height_A": 0.82, "neighbours_A": {"Al": [2.27], "Sc": [2.49, 2.57]}, "next_atom_beyond_those_A": 3.02, "Voronoi_volume_A3": 19.7}, "top_over_its_two_ends_eV": {"r²SCAN": [0.11, 0.26]}, "top_over_the_lowest_form_eV": {"r²SCAN": 1.51}}, {"hop": 3, "between_forms": ["A", "F"], "atoms_that_move_A": [["Al", 2.86], ["Al", 2.33], ["Cl", 0.85]], "Cl_at_the_top": {"height_A": 0.67, "neighbours_A": {"Sc": [2.54, 2.65, 3.04], "Al": [2.71, 2.83]}, "next_atom_beyond_those_A": 3.34, "Voronoi_volume_A3": 21.4}, "top_over_its_two_ends_eV": {"r²SCAN": [1.57, 0.17]}, "top_over_the_lowest_form_eV": {"r²SCAN": 1.57}}, {"hop": 4, "between_forms": ["E", "B"], "atoms_that_move_A": [["Al", 2.58], ["Cl", 1.6]], "Cl_at_the_top": {"height_A": 0.96, "neighbours_A": {"Al": [2.3], "Sc": [2.61, 2.72]}, "next_atom_beyond_those_A": 3.02, "Voronoi_volume_A3": 20.1}, "top_over_its_two_ends_eV": {"r²SCAN": [0.58, 1.04]}, "top_over_the_lowest_form_eV": {"r²SCAN": 1.92}}, {"hop": 5, "between_forms": ["G", "C"], "atoms_that_move_A": [["Al", 2.38]], "Al_at_the_top": {"height_A": 0.85, "neighbours_A": {"Al": [2.48], "Sc": [2.94, 2.94, 3.21, 3.22], "Cl": [3.09]}, "next_atom_beyond_those_A": 3.43, "Voronoi_volume_A3": 24.1}, "top_over_its_two_ends_eV": {"r²SCAN": [0.25, 0.92]}, "top_over_the_lowest_form_eV": {"r²SCAN": 1.99}}], "lowest_route_along_[001]": {"hops_in_a_repeat": 5, "repeat_A": {"[001]": 4.09, "[1-20]": 0.0}, "highest_hop": 3, "migration_barrier_eV": {"r²SCAN": 1.57, "PBEsol": 1.37, "RPBE": 1.29}}, "lowest_route_along_[1-20]": {"hops_in_a_repeat": 28, "repeat_A": {"[001]": 8.17, "[1-20]": 9.14}, "highest_hop": 5, "migration_barrier_eV": {"r²SCAN": 1.99, "PBEsol": 1.73, "RPBE": 1.71}}}], "result": {"in the perfect crystal": {"migration_barrier_eV": {"r²SCAN": 1.6, "PBEsol": 1.51, "RPBE": 1.41}}, "along [001]": {"migration_barrier_eV": {"r²SCAN": 1.57, "PBEsol": 1.37, "RPBE": 1.29}}, "along [1-20]": {"migration_barrier_eV": {"r²SCAN": 1.99, "PBEsol": 1.73, "RPBE": 1.71}}, "segregation_energy_eV_negative_if_bound": {"r²SCAN": -2.43, "PBEsol": -2.3, "RPBE": -2.07}, "easiest_top_over_the_lowest_state_in_the_perfect_crystal_eV": {"r²SCAN": -0.86, "PBEsol": -0.93, "RPBE": -0.78}, "easiest_direction_less_the_perfect_crystal_eV": {"r²SCAN": -0.03, "PBEsol": -0.14, "RPBE": -0.12}, "agreement": "In PBEsol and RPBE the migration barrier is lower along the boundary. In r²SCAN the difference is within 0.05 eV of zero. They span 0.11 eV, or 79% of the largest.", "with_the_segregation_energy_counted": {"about": "That difference plus the segregation energy is the change in the activation energy of the flux that this defect carries, while it's dilute and in equilibrium with the perfect crystal. A strongly bound one soon fills its sites, and then gains less. Another defect may carry more.", "easiest_direction_less_the_perfect_crystal_eV": {"r²SCAN": -2.45, "PBEsol": -2.44, "RPBE": -2.2}, "agreement": "The methods agree on the sign. In r²SCAN, PBEsol and RPBE that flux has a lower activation energy along the boundary. They span 0.25 eV, or 10% of the largest."}, "log10_rates": {"about": "The common logarithm of (kT/h) exp(−E/kT), per second, with that migration barrier as E. The prefactor is assumed, and entropies and correlation are left out, so it may be off by a few powers of ten. It's for a defect that is already there.", "at_100_C": {"easiest direction": {"r²SCAN": -8.3, "PBEsol": -5.6, "RPBE": -4.5, "spread": 3.8}, "perfect crystal": {"r²SCAN": -8.7, "PBEsol": -7.5, "RPBE": -6.2, "spread": 2.5}}, "at_400_C": {"easiest direction": {"r²SCAN": 1.4, "PBEsol": 2.9, "RPBE": 3.5, "spread": 2.1}, "perfect crystal": {"r²SCAN": 1.2, "PBEsol": 1.8, "RPBE": 2.6, "spread": 1.4}}}}, "structures": {"of": "Cl in place of Al, with one Al vacancy, at the boundary, relaxed in r²SCAN", "cell_A": [[12.2598, 0.0, 0.0], [0.0, 9.1379, 0.0], [0.0, 0.0, 26.415]], "boundary_at_z_A": 13.21, "symbols": "Sc Sc Sc Sc Sc Sc Al Al Al Al Al Al Al Al Al Al Al Al Al Al Al Al Al Al Sc Sc Sc Sc Sc Sc Sc Sc Sc Sc Sc Sc Sc Sc Sc Sc Sc Sc Sc Sc Sc Sc Sc Sc Sc Sc Sc Sc Sc Sc Sc Sc Sc Sc Sc Sc Al Al Al Al Al Al Al Al Al Al Al Al Al Al Al Al Al Al Al Al Al Al Al Al Al Al Al Al Al Al Al Al Al Al Al Al Al Al Al Al Al Al Al Al Al Al Al Al Al Al Al Al Al Al Al Al Al Al Al Al Al Al Al Al Al Al Al Al Al Al Al Al Al Al Al Al Al Al Al Al Al Al Al Al Al Al Al Al Al Al Al Al Al Al Al Al Al Al Al Al Al Al Al Al Al Al Cl", "lowest_form_A": [[0.0, 8.48, 0.87], [0.0, 3.91, 25.54], [4.09, 8.48, 0.87], [4.09, 3.91, 25.54], [8.17, 8.48, 0.87], [8.17, 3.91, 25.54], [2.04, 1.54, 0.22], [2.04, 4.02, 1.26], [0.0, 2.27, 1.93], [0.0, 6.84, 24.49], [2.04, 8.59, 25.15], [2.04, 6.11, 26.2], [6.13, 1.54, 0.22], [6.13, 4.02, 1.26], [4.09, 2.27, 1.93], [4.09, 6.84, 24.49], [6.13, 8.59, 25.15], [6.13, 6.11, 26.2], [10.22, 1.54, 0.22], [10.22, 4.02, 1.26], [8.17, 2.27, 1.93], [8.17, 6.84, 24.49], [10.22, 8.59, 25.15], [10.22, 6.11, 26.2], [0.0, 5.03, 2.99], [0.0, 1.4, 4.76], [0.01, 6.87, 6.64], [0.0, 3.21, 8.48], [0.06, 8.71, 10.36], [-0.1, 5.11, 12.29], [0.03, 0.69, 14.02], [0.06, 4.12, 16.06], [0.01, 7.75, 17.94], [0.0, 2.29, 19.79], [-0.0, 5.96, 21.65], [0.0, 0.45, 23.43], [4.08, 5.03, 2.99], [4.08, 1.4, 4.76], [4.07, 6.87, 6.64], [4.08, 3.21, 8.48], [4.02, 8.71, 10.36], [4.18, 5.11, 12.29], [4.05, 0.69, 14.02], [4.03, 4.12, 16.06], [4.08, 7.75, 17.94], [4.08, 2.29, 19.79], [4.09, 5.96, 21.65], [4.09, 0.45, 23.42], [8.17, 5.03, 2.98], [8.17, 1.39, 4.77], [8.17, 6.87, 6.62], [8.17, 3.2, 8.47], [8.17, 8.68, 10.26], [8.17, 5.26, 12.32], [8.17, 0.68, 14.07], [8.17, 4.12, 16.15], [8.17, 7.76, 17.93], [8.17, 2.29, 19.79], [8.17, 5.95, 21.65], [8.17, 0.46, 23.43], [2.04, 6.93, 2.26], [2.04, 0.47, 2.87], [0.0, 7.8, 3.84], [2.04, 3.21, 3.89], [2.04, 5.94, 4.83], [2.04, 8.7, 5.69], [0.0, 4.12, 5.73], [2.04, 2.29, 6.63], [0.01, 0.47, 7.54], [2.04, 5.04, 7.59], [2.04, 7.79, 8.5], [2.04, 1.41, 9.37], [0.03, 5.95, 9.43], [2.04, 4.07, 10.36], [2.04, 6.63, 11.21], [-0.0, 2.33, 11.3], [2.04, 3.04, 13.06], [2.04, 5.44, 14.21], [-0.0, 6.91, 15.08], [2.04, 2.13, 15.46], [2.04, 8.63, 16.02], [-0.0, 1.35, 17.01], [2.04, 5.95, 17.02], [2.04, 3.22, 17.97], [2.04, 0.46, 18.82], [0.01, 5.03, 18.86], [2.04, 6.85, 19.79], [0.0, 8.68, 20.69], [2.04, 4.12, 20.74], [2.04, 1.36, 21.59], [2.04, 7.77, 22.52], [0.0, 3.22, 22.57], [2.04, 5.03, 23.54], [2.04, 2.35, 24.15], [6.13, 6.93, 2.26], [6.13, 0.47, 2.87], [4.08, 7.8, 3.84], [6.13, 3.21, 3.89], [6.13, 5.94, 4.83], [6.12, 8.69, 5.67], [4.08, 4.12, 5.73], [6.12, 2.29, 6.62], [4.08, 0.47, 7.54], [6.12, 5.04, 7.57], [6.11, 7.79, 8.42], [6.12, 1.38, 9.34], [4.05, 5.95, 9.43], [6.14, 4.1, 10.35], [6.12, 6.79, 10.95], [4.09, 2.33, 11.3], [6.12, 0.6, 11.95], [6.18, 3.05, 13.0], [6.09, 7.62, 13.4], [6.14, 5.15, 14.45], [4.09, 6.91, 15.08], [6.12, 2.22, 15.44], [6.12, 8.69, 16.05], [4.09, 1.35, 17.01], [6.11, 5.95, 17.04], [6.11, 3.22, 17.98], [6.13, 0.46, 18.83], [4.08, 5.02, 18.86], [6.12, 6.85, 19.78], [4.08, 8.68, 20.69], [6.12, 4.12, 20.74], [6.13, 1.36, 21.58], [6.13, 7.77, 22.52], [4.08, 3.22, 22.57], [6.13, 5.03, 23.54], [6.13, 2.35, 24.15], [10.22, 6.93, 2.26], [10.22, 0.47, 2.87], [8.17, 7.8, 3.84], [10.22, 3.2, 3.89], [10.22, 5.94, 4.83], [10.22, 8.7, 5.67], [8.17, 4.12, 5.72], [10.22, 2.29, 6.62], [8.17, 0.47, 7.53], [10.22, 5.04, 7.58], [10.23, 7.79, 8.43], [10.23, 1.37, 9.34], [8.17, 5.93, 9.38], [10.2, 4.1, 10.34], [10.23, 6.79, 10.95], [8.17, 2.31, 11.26], [10.23, 0.6, 11.95], [10.16, 3.05, 13.0], [10.25, 7.62, 13.4], [10.2, 5.15, 14.45], [8.17, 6.88, 15.11], [10.22, 2.22, 15.44], [10.23, 8.69, 16.05], [8.17, 1.35, 17.02], [10.24, 5.95, 17.04], [10.24, 3.23, 17.98], [10.22, 0.46, 18.83], [8.17, 5.03, 18.89], [10.22, 6.85, 19.78], [8.17, 8.68, 20.69], [10.22, 4.12, 20.74], [10.22, 1.36, 21.58], [10.21, 7.77, 22.52], [8.17, 3.22, 22.57], [10.21, 5.03, 23.54], [10.22, 2.35, 24.15], [2.04, -0.39, 12.38]], "top_of_the_easiest_route_A": [[0.0, 8.48, 0.87], [0.0, 3.91, 25.54], [4.09, 8.48, 0.87], [4.09, 3.91, 25.54], [8.17, 8.48, 0.87], [8.17, 3.91, 25.54], [2.04, 1.54, 0.22], [2.04, 4.02, 1.26], [0.0, 2.27, 1.93], [0.0, 6.84, 24.49], [2.04, 8.59, 25.15], [2.04, 6.11, 26.2], [6.13, 1.54, 0.22], [6.13, 4.02, 1.26], [4.09, 2.27, 1.93], [4.09, 6.84, 24.49], [6.13, 8.59, 25.15], [6.13, 6.11, 26.2], [10.22, 1.54, 0.22], [10.22, 4.02, 1.26], [8.17, 2.27, 1.93], [8.17, 6.84, 24.49], [10.22, 8.59, 25.15], [10.22, 6.11, 26.2], [-0.0, 5.01, 3.0], [-0.01, 1.35, 4.76], [-0.01, 6.82, 6.63], [-0.02, 3.12, 8.47], [-0.06, 8.6, 10.31], [0.02, 4.78, 12.08], [0.08, 0.83, 14.05], [0.02, 4.19, 16.0], [0.01, 7.85, 18.0], [0.01, 2.35, 19.79], [0.0, 6.0, 21.64], [0.0, 0.48, 23.44], [4.08, 5.0, 3.0], [4.08, 1.35, 4.77], [4.07, 6.82, 6.64], [4.08, 3.15, 8.47], [4.02, 8.64, 10.39], [4.15, 5.07, 12.27], [4.15, 0.81, 14.07], [4.04, 4.22, 16.08], [4.11, 7.82, 17.94], [4.1, 2.36, 19.81], [4.1, 6.0, 21.65], [4.09, 0.48, 23.44], [8.17, 5.0, 2.99], [8.16, 1.35, 4.77], [8.16, 6.81, 6.62], [8.16, 3.12, 8.48], [8.22, 8.59, 10.36], [8.12, 5.08, 12.27], [8.05, 0.91, 14.13], [8.27, 4.23, 16.02], [8.19, 7.83, 17.89], [8.19, 2.36, 19.79], [8.18, 6.0, 21.64], [8.18, 0.48, 23.44], [2.04, 6.9, 2.26], [2.04, 0.44, 2.87], [-0.01, 7.77, 3.84], [2.04, 3.17, 3.89], [2.03, 5.9, 4.84], [2.03, 8.65, 5.69], [-0.01, 4.07, 5.72], [2.03, 2.22, 6.64], [-0.02, 0.4, 7.54], [2.02, 4.97, 7.57], [2.02, 7.73, 8.51], [2.02, 1.3, 9.37], [-0.02, 5.84, 9.35], [2.05, 3.98, 10.3], [1.98, 6.58, 11.11], [-0.01, 2.12, 11.28], [2.09, 3.04, 13.06], [1.98, 5.5, 14.16], [0.07, 7.08, 15.33], [2.08, 2.24, 15.48], [2.09, 8.77, 16.1], [0.02, 1.42, 17.02], [2.04, 6.03, 17.02], [2.04, 3.31, 17.98], [2.07, 0.53, 18.84], [0.01, 5.1, 18.84], [2.06, 6.9, 19.79], [0.01, 8.74, 20.71], [2.05, 4.18, 20.74], [2.05, 1.41, 21.59], [2.05, 7.8, 22.52], [0.0, 3.26, 22.57], [2.04, 5.06, 23.54], [2.04, 2.38, 24.16], [6.12, 6.9, 2.27], [6.12, 0.44, 2.87], [4.08, 7.77, 3.85], [6.12, 3.17, 3.89], [6.12, 5.9, 4.84], [6.12, 8.65, 5.69], [4.07, 4.08, 5.73], [6.12, 2.24, 6.63], [4.07, 0.41, 7.56], [6.12, 4.98, 7.59], [6.12, 7.73, 8.45], [6.12, 1.3, 9.34], [4.07, 5.89, 9.41], [6.14, 4.01, 10.35], [6.12, 6.71, 10.96], [4.11, 2.31, 11.27], [6.14, 0.62, 11.94], [6.14, 3.06, 13.01], [6.1, 7.68, 13.39], [6.14, 5.22, 14.42], [4.07, 6.96, 15.06], [6.12, 2.37, 15.5], [6.13, 8.79, 16.06], [4.11, 1.44, 17.06], [6.15, 6.02, 17.0], [6.15, 3.33, 17.99], [6.15, 0.53, 18.84], [4.1, 5.09, 18.87], [6.15, 6.91, 19.77], [4.1, 8.74, 20.69], [6.14, 4.18, 20.73], [6.14, 1.4, 21.59], [6.14, 7.81, 22.52], [4.09, 3.26, 22.58], [6.13, 5.06, 23.54], [6.14, 2.38, 24.15], [10.21, 6.9, 2.26], [10.21, 0.44, 2.87], [8.16, 7.77, 3.84], [10.21, 3.17, 3.89], [10.21, 5.9, 4.83], [10.21, 8.64, 5.68], [8.16, 4.07, 5.73], [10.2, 2.22, 6.63], [8.17, 0.4, 7.55], [10.2, 4.96, 7.56], [10.19, 7.71, 8.46], [10.2, 1.28, 9.4], [8.18, 5.86, 9.39], [10.18, 3.99, 10.32], [10.24, 6.6, 11.08], [8.22, 2.22, 11.31], [9.93, -0.68, 12.88], [10.2, 3.02, 13.08], [12.32, 7.37, 12.86], [10.35, 5.56, 14.1], [8.22, 7.02, 14.98], [10.24, 2.23, 15.48], [10.21, 8.77, 15.99], [8.18, 1.45, 17.04], [10.26, 6.05, 16.96], [10.24, 3.32, 17.96], [10.22, 0.54, 18.82], [8.2, 5.1, 18.84], [10.22, 6.91, 19.77], [8.18, 8.74, 20.68], [10.23, 4.18, 20.73], [10.22, 1.41, 21.58], [10.22, 7.81, 22.52], [8.18, 3.26, 22.57], [10.22, 5.06, 23.54], [10.22, 2.38, 24.15], [2.47, -0.3, 12.54]]}, "run_times": ["search for forms and paths on the learned potential PET-MAD, 4 runs (167 atoms): 26 to 1,912 s each on 16 vCPUs (AMD EPYC, AMD EPYC 9755, Intel Xeon).", "r²SCAN relaxations of forms, paths and saddles in the DFT code, 44 runs (107 to 167 atoms): 88 to 2,197 s each on 8 vCPUs (AMD EPYC, Intel Xeon).", "search for forms and paths on the learned potential PET-MAD, 22 runs (107 to 167 atoms): 1 to 806 s each on 8 vCPUs (AMD EPYC, AMD EPYC 9755, Intel Xeon).", "r²SCAN relaxations of forms, paths and saddles in the DFT code, 8 runs (167 atoms): 17 to 40 s each on one H100.", "force constants on the learned potential PET-MAD, from which DFT's optimiser starts, 5 runs (167 atoms): 41 to 87 s each on 8 vCPUs (AMD EPYC, AMD EPYC 9755, Intel Xeon).", "r²SCAN single point, with a search for lower electronic states, in the DFT code, 12 runs (167 atoms): 25 to 42 s each on one H100.", "PBEsol stresses of the perfect crystal, for its lattice, in the DFT code (4 atoms): 5 s on 16 vCPUs (AMD EPYC).", "PBEsol single point, with a search for lower electronic states, in the DFT code, 4 runs (167 atoms): 19 to 29 s each on one H100.", "RPBE stresses of the perfect crystal, for its lattice, in the DFT code (4 atoms): 5 s on 16 vCPUs (AMD EPYC).", "RPBE single point, with a search for lower electronic states, in the DFT code, 4 runs (167 atoms): 19 to 24 s each on one H100.", "r²SCAN single point, with a search for lower electronic states, in the DFT code (168 atoms): 477 s on 16 vCPUs (Intel Xeon).", "PBEsol single point, with a search for lower electronic states, in the DFT code (168 atoms): 257 s on 16 vCPUs (Intel Xeon).", "RPBE single point, with a search for lower electronic states, in the DFT code (168 atoms): 248 s on 16 vCPUs (AMD EPYC 9R45).", "r²SCAN single point, with a search for lower electronic states, in the DFT code, 4 runs (107 to 108 atoms): 202 to 287 s each on 8 vCPUs (AMD EPYC 9755, Intel Xeon).", "PBEsol single point, with a search for lower electronic states, in the DFT code, 3 runs (107 to 108 atoms): 65 to 119 s each on 8 vCPUs (AMD EPYC).", "RPBE single point, with a search for lower electronic states, in the DFT code, 3 runs (107 to 108 atoms): 76 to 113 s each on 8 vCPUs (AMD EPYC, AMD EPYC 9755)."]}